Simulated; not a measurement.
{"material": "P6/mmm ZrB₂(0001) on P-6m2 InSe(0001)", "family": "metals on semiconductors and insulators", "design": {"substrate": "InSe P-6m2", "film": "ZrB2", "fit": 1}, "method": "One abrupt interface between two stoichiometric slabs in vacuum, at 0 K, with the film strained to the substrate. Indices are on the axes of each space group's standard setting. Each crystal was relaxed beforehand in r²SCAN+rVV10 in VASP. The learned potential PET-MAD ranked its faces and endings, and with D3 chose the arrangement, and but for magnetic metals and some other magnets set the film's thinning and inner displacements and each slab's far face, which DFT holds as they are. r²SCAN+rVV10 in our DFT code (PAW, 480 eV, dipole correction) relaxed up to 6 Å on each side of the interface, and the same atoms of each slab alone, for up to three pairs of endings. The values are those of the pair with the highest work of separation less the cost of its two cuts, which is the potential's less what the bare slabs gain in DFT. Band edges are those of the unstrained bulk crystals in HSE06, plus any spin–orbit shift from r²SCAN in VASP, lined up by the atoms' potentials in each slab's middle, and followed to the interface along any field there.", "check_against_measurements": {"summary": "The barriers were compared with published measurements on 249 pairs, whatever face was measured and with a pair's two barriers related by its measured gap, and were 0.45 eV off for electrons and 0.53 for holes (root mean square), with the largest misses on wide gaps. Their differences between two substrates under one metal beat predicting none, though for electrons only narrowly without the gaps of over 5 eV, but those between two metals on one substrate didn't: they were 0.44 eV off against 0.38, though 70% of those measured at 0.2 eV or more had the right sign. The works were compared with those of 62 pairs, mostly from liquid drops on ceramics or glass and then raised by 28% (the median by which the solid metals' calculated surface energies exceed their liquids' measured surface tensions), and were 0.76 J/m² too high on average, most of all on nitrides, SiC and diamond, and their differences were worse than predicting none (1.04 against 0.54 J/m²). The dipole is unchecked. Where two metals' barriers were calculated to differ by 0.65 eV or more, the measured difference was typically a third of that, so a ranking of metals is the calculation's, and may not hold in real contacts. The 25 electron barriers that were calculated at 0.6 eV or less, with 1.5 eV or more for holes, were 0.5 eV too low on average. About a fifth of the library was added after this comparison: most of its magnets, ordered alloys and semimetals, every crystal of over 24 atoms, and those with Pr, Nd or a noble gas. Eleven electron barriers with those metals, seven of them Cr's, were then 0.77 eV off, or 0.43 without Cr on BN, which was 2.2 eV too low. Three more were stopped unfinished.", "properties": {"electron barrier": {"bar": "missed, with an error in a change of substrate of 0.63 eV, against a bar of 0.40 and 1.31 for predicting no change", "least_change_taken_as_resolved": "0.65 eV"}, "hole barrier": {"bar": "missed, with an error in a change of substrate of 0.80 eV, against a bar of 0.40 and 1.71 for predicting no change", "least_change_taken_as_resolved": "0.8 eV"}}, "failed": {"a barrier's change between two metals on one substrate": "an error of 0.44 eV, against a bar of 0.40 and 0.38 for predicting no change", "work of separation": "an error in a change of 1.04 J/m², against a bar of 0.45 and 0.54 for predicting no change"}}, "known_limit": "Against measurements of liquid metals on crystals with a gap, this method's works of separation did worse than predicting no change. They are those of ideal, clean faces, and can be many times the measured ones, above all on diamond, SiC and nitrides.", "warnings": ["Nothing tests how far the two crystals would react in time, or whether this interface could be grown. Other faces, endings or oxygen contents can give very different values."], "caution": "Some of these results are doubtful; see the notes after them.", "substrate": {"formula": "InSe", "space_group": "P-6m2", "lattice_lengths_A": [4.026, 4.026, 16.891], "face": "(0001)", "cells_in_the_ending": 1, "outer_planes_before_relaxing": "Se, In at 1.3 Å", "on_the_relaxed_bare_face": "each element's outermost atom lies at a depth of 0.0 Å for Se and 1.3 Å for In", "hse06_gap_eV": 1.1, "r2scan_rvv10_gap_without_spin_orbit_coupling_eV": 0.79, "spin_orbit_coupling_included": true, "bare_ionisation_energy_eV": 5.66, "bare_electron_affinity_eV": 4.56}, "film": {"formula": "ZrB2", "space_group": "P6/mmm", "lattice_lengths_A": [3.165, 3.165, 3.547], "face": "(0001)", "cells_in_the_ending": 1, "outer_planes_before_relaxing": "Zr, B₂ at 1.8 Å", "on_the_relaxed_bare_face": "each element's outermost atom lies at a depth of 0.0 Å for Zr and 1.7 Å for B", "note": "The lattice lengths are the unstrained crystal's, and the bare levels the strained film's.", "bare_work_function_eV": 4.75}, "fit": "7 cells of ZrB₂(0001) on 4 of InSe(0001), with [1-540] along [11-20], in 56.1 Å² and 148 atoms; the film is strained by −3.8% and −3.8% in the plane and +2.7% along its normal", "values": {"electron_barrier_eV": 0.51, "hole_barrier_eV": 0.59, "work_of_separation_J_per_m2": 2.24, "shortest_distance_across_A": 2.57, "interface_dipole_eV": -0.32}, "standard_errors": {}, "definitions": {"electron_barrier_eV": "The substrate's conduction edge less the Fermi level.", "hole_barrier_eV": "The Fermi level less the substrate's valence edge.", "work_of_separation_J_per_m2": "The energy to part the interface into two relaxed slabs, with the film still strained.", "shortest_distance_across_A": "The shortest distance between an atom of the substrate and one of the film.", "interface_dipole_eV": "How far joining raises the film's levels against the substrate's, from where a common vacuum level puts them."}, "search": ["the learned potential PET-MAD, with D3's dispersion, relaxed 32 placings of 2 pairs of endings, and has a work of separation of 2.34 J/m² for this one", "InSe ends, before relaxing and in one cell of its face, in Se, In at 1.3 Å", "ZrB₂ ends, before relaxing and in one cell of its face, in Zr, B₂ at 1.8 Å"], "other_endings": [], "bonding": "shortest distance across 2.57 Å (Zr–Se, the film's atom first); contacts within 1.17 times their covalent radii and 0.7 Å of both atoms' shortest: Zr–Se 21.4 per nm² at 2.57–3.10 Å", "structure": {"cell_A": [[8.052, 0.0, 0.0], [-4.026, 6.973, 0.0], [0.0, 0.0, 60.48]], "symbols": "Se In In Se Se In In Se Se In In Se Se In In Se Se In In Se Se In In Se Se In In Se Se In In Se Se In In Se Se In In Se Se In In Se Se In In Se Se In In Se Se In In Se Se In In Se Se In In Se B B Zr B B Zr B B Zr B B Zr B B Zr B B Zr B B Zr B B Zr B B Zr B B Zr B B Zr B B Zr B B Zr B B Zr B B Zr B B Zr B B Zr B B Zr B B Zr B B Zr B B Zr B B Zr B B Zr B B Zr B B Zr B B Zr B B Zr B B Zr", "substrate_atoms": 64, "positions_from_the_learned_potential_A": [[0.0, 0.01, 7.41], [0.0, 2.33, 8.68], [0.0, 2.32, 11.47], [0.0, 0.0, 12.74], [2.01, 1.16, 15.86], [0.0, 0.0, 17.13], [0.0, 0.0, 19.91], [2.01, 1.16, 21.18], [0.0, 0.0, 24.3], [0.0, 2.32, 25.57], [0.0, 2.32, 28.36], [0.0, 0.0, 29.63], [2.01, 1.16, 32.75], [4.02, 6.96, 34.04], [1.92, 0.35, 36.3], [5.66, 1.2, 38.36], [-2.01, 3.49, 7.41], [-2.01, 5.82, 8.68], [-2.01, 5.81, 11.47], [-2.01, 3.49, 12.74], [0.0, 4.65, 15.86], [-2.01, 3.49, 17.13], [-2.01, 3.49, 19.91], [0.0, 4.65, 21.18], [-2.01, 3.49, 24.3], [-2.01, 5.81, 25.57], [-2.01, 5.81, 28.36], [-2.01, 3.49, 29.63], [0.0, 4.65, 32.75], [6.03, 3.48, 34.07], [-0.04, 3.93, 36.33], [3.15, 4.6, 38.42], [4.03, 0.01, 7.41], [4.03, 2.33, 8.68], [4.03, 2.32, 11.47], [4.03, -0.0, 12.74], [6.04, 1.16, 15.86], [4.03, -0.0, 17.13], [4.03, -0.0, 19.91], [6.04, 1.16, 21.18], [4.03, -0.0, 24.3], [4.03, 2.32, 25.57], [4.03, 2.32, 28.36], [4.03, -0.0, 29.63], [6.04, 1.16, 32.75], [-0.0, 6.95, 34.06], [2.12, 6.2, 36.3], [0.95, 1.97, 38.44], [2.02, 3.49, 7.41], [2.02, 5.82, 8.68], [2.01, 5.81, 11.47], [2.01, 3.49, 12.74], [4.03, 4.65, 15.86], [2.01, 3.49, 17.13], [2.01, 3.49, 19.91], [4.03, 4.65, 21.18], [2.01, 3.49, 24.3], [2.01, 5.81, 25.57], [2.01, 5.81, 28.36], [2.01, 3.49, 29.63], [4.03, 4.65, 32.75], [2.02, 3.47, 34.07], [4.09, 2.66, 36.32], [-1.59, 5.43, 38.41], [3.78, 2.95, 53.07], [3.2, 4.61, 53.07], [4.93, 4.28, 51.35], [3.78, 2.95, 49.52], [3.2, 4.61, 49.52], [4.93, 4.28, 47.71], [3.78, 2.96, 45.89], [3.2, 4.62, 45.89], [4.93, 4.28, 44.07], [3.77, 2.96, 42.28], [3.21, 4.62, 42.28], [4.92, 4.31, 40.49], [1.48, 4.94, 53.07], [0.9, 6.6, 53.07], [2.63, 6.27, 51.35], [1.48, 4.95, 49.52], [0.9, 6.61, 49.52], [2.63, 6.28, 47.71], [1.48, 4.95, 45.89], [0.9, 6.61, 45.89], [2.63, 6.28, 44.07], [1.5, 4.95, 42.29], [0.91, 6.61, 42.3], [2.61, 6.28, 40.5], [0.9, 1.96, 53.07], [0.32, 3.61, 53.07], [2.05, 3.29, 51.35], [0.9, 1.96, 49.52], [0.33, 3.62, 49.52], [2.05, 3.29, 47.71], [0.9, 1.96, 45.89], [0.33, 3.62, 45.89], [2.05, 3.29, 44.08], [0.89, 1.95, 42.28], [0.33, 3.61, 42.28], [2.05, 3.29, 40.52], [-0.82, 6.94, 53.07], [2.63, 1.62, 53.07], [4.35, 1.29, 51.35], [-0.82, 6.94, 49.52], [2.63, 1.63, 49.52], [4.35, 1.3, 47.71], [-0.82, 6.94, 45.89], [2.63, 1.63, 45.89], [4.35, 1.3, 44.08], [-0.83, 6.93, 42.3], [2.61, 1.63, 42.29], [4.34, 1.29, 40.59], [-1.4, 3.95, 53.07], [-1.98, 5.61, 53.07], [-0.25, 5.28, 51.35], [-1.4, 3.95, 49.52], [-1.97, 5.61, 49.52], [-0.25, 5.28, 47.71], [-1.4, 3.95, 45.89], [-1.97, 5.61, 45.89], [-0.25, 5.28, 44.08], [-1.4, 3.94, 42.28], [-1.97, 5.6, 42.28], [-0.23, 5.28, 40.6], [6.08, 0.96, 53.07], [5.5, 2.62, 53.07], [-0.82, 2.29, 51.35], [6.08, 0.96, 49.52], [5.5, 2.62, 49.52], [-0.82, 2.29, 47.71], [6.08, 0.96, 45.89], [5.5, 2.62, 45.89], [-0.82, 2.29, 44.07], [6.08, 0.97, 42.28], [5.5, 2.63, 42.27], [-0.82, 2.27, 40.49], [4.35, 5.94, 53.07], [-0.25, 0.63, 53.07], [1.48, 0.3, 51.35], [4.35, 5.94, 49.52], [-0.25, 0.63, 49.52], [1.48, 0.3, 47.71], [4.35, 5.94, 45.89], [-0.25, 0.63, 45.89], [1.47, 0.3, 44.07], [4.35, 5.94, 42.26], [-0.25, 0.63, 42.26], [1.49, 0.29, 40.51]], "relaxed_positions_A": [[0.0, 0.01, 7.41], [0.0, 2.33, 8.68], [0.0, 2.32, 11.47], [0.0, 0.0, 12.74], [2.01, 1.16, 15.86], [0.0, 0.0, 17.13], [0.0, 0.0, 19.91], [2.01, 1.16, 21.18], [0.0, 0.0, 24.3], [0.0, 2.32, 25.57], [0.0, 2.32, 28.36], [0.0, 0.0, 29.63], [2.01, 1.16, 32.75], [4.01, 6.96, 34.06], [1.96, 0.32, 36.29], [5.65, 1.25, 38.33], [-2.01, 3.49, 7.41], [-2.01, 5.82, 8.68], [-2.01, 5.81, 11.47], [-2.01, 3.49, 12.74], [0.0, 4.65, 15.86], [-2.01, 3.49, 17.13], [-2.01, 3.49, 19.91], [0.0, 4.65, 21.18], [-2.01, 3.49, 24.3], [-2.01, 5.81, 25.57], [-2.01, 5.81, 28.36], [-2.01, 3.49, 29.63], [0.0, 4.65, 32.75], [6.02, 3.48, 34.09], [-0.03, 3.89, 36.36], [3.1, 4.6, 38.41], [4.03, 0.01, 7.41], [4.03, 2.33, 8.68], [4.03, 2.32, 11.47], [4.03, 0.0, 12.74], [6.04, 1.16, 15.86], [4.03, 0.0, 17.13], [4.03, 0.0, 19.91], [6.04, 1.16, 21.18], [4.03, 0.0, 24.3], [4.03, 2.32, 25.57], [4.03, 2.32, 28.36], [4.03, 0.0, 29.63], [6.04, 1.16, 32.75], [0.01, 6.96, 34.04], [2.09, 6.21, 36.25], [0.95, 1.89, 38.46], [2.02, 3.49, 7.41], [2.02, 5.82, 8.68], [2.01, 5.81, 11.47], [2.01, 3.49, 12.74], [4.03, 4.65, 15.86], [2.01, 3.49, 17.13], [2.01, 3.49, 19.91], [4.03, 4.65, 21.18], [2.01, 3.49, 24.3], [2.01, 5.81, 25.57], [2.01, 5.81, 28.36], [2.01, 3.49, 29.63], [4.03, 4.65, 32.75], [2.03, 3.49, 34.07], [4.06, 2.69, 36.29], [-1.62, 5.39, 38.41], [3.77, 2.93, 53.1], [3.19, 4.59, 53.1], [4.92, 4.26, 51.37], [3.77, 2.93, 49.55], [3.19, 4.59, 49.55], [4.92, 4.26, 47.74], [3.77, 2.94, 45.91], [3.19, 4.6, 45.91], [4.92, 4.27, 44.11], [3.76, 2.94, 42.3], [3.2, 4.6, 42.29], [4.91, 4.28, 40.48], [1.47, 4.92, 53.1], [0.89, 6.58, 53.1], [2.62, 6.25, 51.37], [1.47, 4.93, 49.55], [0.89, 6.59, 49.55], [2.62, 6.26, 47.74], [1.47, 4.93, 45.91], [0.89, 6.59, 45.91], [2.62, 6.25, 44.11], [1.48, 4.93, 42.3], [0.9, 6.59, 42.31], [2.6, 6.26, 40.53], [0.89, 1.94, 53.1], [0.31, 3.59, 53.1], [2.04, 3.27, 51.37], [0.89, 1.94, 49.55], [0.32, 3.6, 49.55], [2.04, 3.27, 47.74], [0.89, 1.94, 45.91], [0.32, 3.6, 45.91], [2.04, 3.27, 44.11], [0.89, 1.94, 42.3], [0.32, 3.59, 42.3], [2.04, 3.27, 40.53], [-0.84, 6.92, 53.1], [2.62, 1.6, 53.1], [4.34, 1.27, 51.37], [-0.83, 6.92, 49.55], [2.62, 1.61, 49.55], [4.34, 1.27, 47.74], [-0.83, 6.92, 45.91], [2.62, 1.61, 45.91], [4.34, 1.28, 44.12], [-0.84, 6.92, 42.31], [2.61, 1.6, 42.3], [4.35, 1.26, 40.57], [-1.41, 3.93, 53.1], [-1.99, 5.59, 53.1], [-0.26, 5.26, 51.37], [-1.41, 3.93, 49.55], [-1.98, 5.59, 49.55], [-0.26, 5.26, 47.74], [-1.41, 3.93, 45.91], [-1.98, 5.59, 45.91], [-0.26, 5.26, 44.12], [-1.41, 3.93, 42.28], [-1.98, 5.58, 42.3], [-0.25, 5.26, 40.59], [6.07, 0.94, 53.1], [5.49, 2.6, 53.1], [-0.83, 2.27, 51.37], [6.07, 0.94, 49.55], [5.49, 2.6, 49.55], [-0.83, 2.27, 47.74], [6.07, 0.94, 45.91], [5.49, 2.6, 45.91], [-0.83, 2.27, 44.11], [6.06, 0.95, 42.3], [5.49, 2.61, 42.28], [-0.83, 2.25, 40.5], [4.34, 5.92, 53.1], [-0.26, 0.61, 53.1], [1.47, 0.28, 51.37], [4.34, 5.92, 49.55], [-0.26, 0.61, 49.55], [1.47, 0.28, 47.74], [4.34, 5.92, 45.91], [-0.26, 0.61, 45.91], [1.46, 0.28, 44.11], [4.34, 5.92, 42.29], [-0.26, 0.61, 42.29], [1.48, 0.27, 40.56]], "largest_force_eV_per_A": 0.031}, "notes_on_the_results": {"warnings": ["The joined cell has rearranged, moving an atom of Se in InSe by 3.6 Å, and another search could end elsewhere."]}, "run_times": ["structure search with the learned potential PET-MAD and D3 (148 atoms): 264 s on 16 vCPUs (AMD EPYC).", "r²SCAN+rVV10 potentials and edges of a bulk crystal in our DFT code (8 atoms): 7 s on 16 vCPUs (AMD EPYC).", "HSE06 band edges of a bulk crystal in our DFT code (8 atoms): 10 s on 16 vCPUs (AMD EPYC).", "r²SCAN+rVV10 relaxation of a slab in our DFT code, 3 runs (64 to 148 atoms): 30 to 428 s each on 16 vCPUs (AMD EPYC).", "r²SCAN+rVV10 single point of a slab in our DFT code (148 atoms): 443 s on 60 vCPUs (Intel Xeon).", "r²SCAN+rVV10 single point of a slab in our DFT code, 2 runs (64 to 84 atoms): 118 to 239 s each on 16 vCPUs (AMD EPYC)."]}